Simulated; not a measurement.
{"formula": "TlHIF7", "space_group": "P-1", "property": "Bader charges", "method": {"name": "r²SCAN, with Bader's analysis of the density", "program": "our DFT code", "known_error": "In our tests on over 100 crystals, our DFT code's and VASP's mean charges of an element differed by 0.01 e in the median, and by about 0.3 e at most, in perchlorates, where our DFT code's match a calculation with all the electrons."}, "notes": ["Sites are numbered by element in the order of the structure's list, and are given only where an element's atoms differ by 0.05 e or more.", "A Bader charge is not an oxidation state: in a salt it's usually smaller, and in an alloy it also counts how the atoms share the space.", "Our own script averages the atoms' charges, and gives any maximum of the density on a bond between two like atoms of a non-metal or metalloid to those atoms.", "The values leave out spin–orbit coupling.", "The remaining notes are on the crystal's structure and ground state.", "The gap of a halide in r²SCAN is typically 25 to 35% too narrow, by our tests.", "With spin–orbit coupling a gap in r²SCAN is usually too narrow, so it needn't be nearer the real one than the gap without."], "values": {"mean_charges_e": {"Tl": 0.94, "H": 0.74, "I": 3.19, "F": -0.7}, "charges_of_unlike_sites_e": {"F1": -0.78, "F2": -0.66, "F3": -0.67, "F4": -0.79, "F5": -0.67, "F6": -0.64, "F7": -0.66}, "mean_basin_volumes_Å3": {"Tl": 29.8, "H": 0.9, "I": 12.4, "F": 15.5}}, "structure": {"cell": {"a": 5.117, "b": 7.998, "c": 8.226, "alpha": 109.55, "beta": 104.88, "gamma": 92.29}, "sites": [["Tl", "2i", 0.1761, 0.3355, 0.2499], ["H", "2i", 0.1865, 0.7099, 0.5529], ["I", "2i", 0.3107, 0.1507, 0.745], ["F", "2i", 0.0525, 0.835, 0.5312], ["F", "2i", 0.117, 0.34, 0.8517], ["F", "2i", 0.2208, 0.0333, 0.8986], ["F", "2i", 0.2796, 0.6063, 0.5815], ["F", "2i", 0.3983, 0.9943, 0.2882], ["F", "2i", 0.4225, 0.7256, 0.0392], ["F", "2i", 0.4946, 0.3154, 0.672]], "relaxed_in": "r²SCAN", "starting_structure": "a guess, made by putting other elements into another crystal's structure, and relaxing or resizing it with learned potentials"}, "ground_state": {"method": "r²SCAN", "program": "our DFT code", "energy_above_hull_meV_per_atom": 0, "magnetic_order": "none"}, "run_times": {"this_property": ["Our DFT code, r²SCAN single point with Bader charges (20 atoms, 144 k-points): 22 s on 16 vCPUs (Intel Xeon)."]}}